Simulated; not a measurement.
{"formula": "La3CrSe6", "space_group": "Pnnm", "property": "effective masses", "method": {"name": "r²SCAN+rVV10 without spin–orbit coupling or phonons, as the bare bands' conductivity masses, averaged over each edge's carriers at 300 K", "program": "The DFT code and BoltzTraP2 26.3.1", "known_error": "We have no test on magnets, whose masses depend strongly on the functional."}, "notes": ["A carrier's mass is the harmonic mean over directions.", "The distance to the next band is the least at one k-point, among the states within 0.1 eV of the edge.", "A density-of-states mass is that of one band with both spins which would hold as many carriers.", "The moments are held in their order, which a real crystal may have lost at 300 K. Another order, even of nearly the same energy, can halve or double a heavy mass.", "The remaining notes are on the crystal's structure and ground state.", "Without a U, the gap in r²SCAN+rVV10 of a compound with moments on an open d shell can be several times too narrow.", "r²SCAN+rVV10 can choose the wrong magnetic order, or give one to a crystal that really has none."], "caution": "Some of these results are doubtful; see the notes after them.", "values": {"electron_mass_mₑ": 0.53, "electron_masses_by_direction_mₑ": {"along c": 0.37, "along b": 0.64, "along a": 0.71}, "electron_density_of_states_mass_mₑ": 0.33, "effective_density_of_conduction_states_at_300_K_per_cm3": 4.8e+18, "conduction_bottom_at": "Γ", "distance_to_the_next_conduction_band_of_its_spin_eV": 0.18, "distance_to_the_conduction_bottom_of_the_other_spin_eV": 0.21, "hole_mass_mₑ": 0.46, "hole_masses_by_direction_mₑ": {"along b": 0.26, "along c": 0.52, "along a": 1.3}, "hole_density_of_states_mass_mₑ": 0.34, "effective_density_of_valence_states_at_300_K_per_cm3": 5e+18, "valence_top_at": "Γ", "distance_to_the_next_valence_band_of_its_spin_eV": 0.1, "distance_to_the_valence_top_of_the_other_spin_eV": 0.07}, "structure": {"cell": {"a": 14.417, "b": 17.069, "c": 4.114}, "sites": [["La", "4g", 0.2383, 0.0939, 0], ["La", "4g", 0.324, 0.851, 0], ["La", "4g", 0.4437, 0.283, 0], ["Cr", "2a", 0, 0, 0], ["Cr", "2c", 0, 0.5, 0], ["Se", "4g", 0.0971, 0.2431, 0], ["Se", "4g", 0.1269, 0.9013, 0], ["Se", "4g", 0.1752, 0.4797, 0], ["Se", "4g", 0.1907, 0.7092, 0], ["Se", "4g", 0.4231, 0.5725, 0], ["Se", "4g", 0.4739, 0.0955, 0]], "relaxed_in": "r²SCAN+rVV10", "starting_structure": "a guess, made by putting other elements into another crystal's structure, and relaxing or resizing it with learned potentials"}, "ground_state": {"method": "r²SCAN+rVV10", "program": "dft", "energy_above_hull_meV_per_atom": 14, "magnetic_order": "ferromagnetic", "kind_of_order_is_decided_in_this_method": false}, "notes_on_the_results": {"notes": ["The real crystal may be a metal, without these band edges.", "The remaining notes are on the crystal's structure and ground state.", "The magnetic order is undecided, since the lowest states are too close to rank with confidence.", "The gap depends on the order: in r²SCAN+rVV10 and on the same k-points, another state, with opposed spins and no net moment, has a gap that is 0.09 eV wider."]}, "run_times": {"this_property": ["r²SCAN+rVV10 single point with band energies, 8 runs (40 atoms, 60 k-points, spin-polarised): from 97 s (bands at 20 k-points) to 18 min (bands at 160 k-points) on 16 vCPUs, summing to 56 min.", "BoltzTraP2, band interpolation and Boltzmann transport (40 atoms, 18 bands, 349 irreducible k-points): 5 s on 4 vCPUs (AMD EPYC).", "Together these used 15 vCPU-hours."]}}